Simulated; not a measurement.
{"reaction": "CuCl + SiH2 → Cu(SiH2Cl)", "what": "Insertion in the gas: SiH2 inserts into the Cu–Cl bond.", "about": "One reaction of two uncharged molecules in the gas. The first is a precursor for atomic layer or chemical vapour deposition, a fragment of one or the product of its earlier exchanges, and the other a co-reactant, etchant, by-product or radical that it may meet. Such reactions run where doses overlap, and are only analogues of those on a surface. The reaction was listed by rule, so the same pair may react faster in another way, and its molecules may never have been made. Each is taken as a monomer, though some, such as BH3 and many of Al's, dimerise. Formulas show which atoms are joined, and no multiple bonds.", "method": {"program": "PySCF 2.15.1, in Gaussian basis sets with density fitting. Elements beyond Kr have scalar-relativistic core potentials, and lighter ones no relativity.", "search": "The learned potential OrbMol-v2 searched each molecule's shapes, conformers and spins. It sought the path from random guesses with the bonds half made, and by drawing the free molecules together, and followed each saddle down on both sides. Isomers of one complex are taken to interconvert freely.", "structures": "The lowest few forms of each molecule and the lowest path's saddles were relaxed in ωB97X-D3(BJ), in def2-TZVP with def2-SVP on C and H. So were that path's intermediates, and the reactants' complex and the deepest one where the potential binds them by over 34 kJ/mol, in one whole spin. That functional also gave the harmonic vibrations (by finite differences), the dipoles, the Mayer bond orders and the Hirshfeld charges, whose free atoms are spherical, spin-restricted Hartree–Fock ones.", "energies": "Single points on those structures in def2-TZVPD, with no counterpoise correction. ωB97M-V is the main method, and each molecule has the spin that is lowest in it. Open shells are unrestricted, and so is a singlet saddle, pair's complex or molecule with a partly filled d shell, where ωB97X-D3(BJ) finds that lower. Those states were tested for stability only in that functional, from which the others start. The d⁰ molecules of Cr, Ru and Os were tested too, unless a doubt says otherwise, but are taken as open shells only where all four functionals prefer that by 8 kJ/mol or more, since exact exchange favours it. Other singlet molecules are restricted and untested. r²SCAN has no exact exchange, and usually puts barriers too low. Spin–orbit coupling is left out, but for the levels of free O, OH and halogen atoms, which are from separate first-order PBE0 runs in our DFT code.", "CCSD(T)": "On restricted Hartree–Fock orbitals with a frozen core, in def2-TZVPP, plus MP2's change on going to def2-QZVPP. It isn't extrapolated to a complete basis. Transition metals' outer s and p shells, and the d shells of Ga to Br and In to I, are correlated in these valence bases with no counterpoise correction, which overbinds their saddles and complexes (by up to 26 kJ/mol, or 39%, in a few tests in MP2).", "thermal_terms": "Ideal gases at 1 bar, of rigid rotors with unscaled harmonic vibrations, each in one conformer. The entropy of modes under about 100 cm⁻¹ is damped by Grimme's formula. All the methods share these terms.", "rates": "Transition-state theory from the free reactants over each saddle, with Eckart's tunnelling. That is in series with their meeting, as hard spheres 5 Å across, and with the products' parting, by detailed balance with such a meeting (or for a single product, with its falling apart at kT/h). They're forward rates, in the limit of high pressure, with any complex in a steady state. An error of 10 kJ/mol changes one eightfold at 300 °C. The shared entropies' error can be tenfold too, and isn't in the spread."}, "known_errors": ["Against measurements on small molecules, ωB97M-V missed three of our five marks. Its reaction enthalpies are off by 7 kJ/mol on average (8%) in 27 cases with no transition metal, which passed, and by 20 (24%) in 14 with one, which missed. Its 16 rates of abstraction are off threefold on average, which passed. Its 12 other rates are off twentyfold, and their changes between like cases by 106%, which missed. The worst are its only two of transition metals: Ti(NMe2)4 with NH3 is ten million times too slow, for no known reason, and Fe(CO)4 with H2, which changes spin, 20,000 times too fast. Its 20 activation energies are off by 7 kJ/mol (42%), which missed. In that order CCSD(T), which lacks that Ti case, is off by 6%, 16%, elevenfold, eightfold and 21%. Four more cases have no calculated rate. Nearly all the rates are of silanes and germanes, and none is of Mo, W, Ru, Rh or Ir, nor of an exchange between centres, a silylation, an addition to an oxo or a transfer of O.", "In 47 random cases with a rate, most of them small, a separate search from other random starts gave one over ten times higher in 1 (2%), by 300,000 times, and over ten times lower in 2.", "DFT refines only the potential's lowest saddle for a stage, unless that fails. "], "molecules": {"CuCl": {"spin": "singlet", "reacting_bonds": ["Cu–Cl 2.08 Å, order 0.94"], "charges_e": ["Cu +0.42"], "dipole_D": 5.57, "symmetry_number": 1}, "SiH2": {"spin": "singlet", "dipole_D": 0.27, "symmetry_number": 2}, "Cu(SiH2Cl)": {"spin": "singlet", "reacting_bonds": ["Cu–Si 2.25 Å, order 1.06", "Si–Cl 2.09 Å, order 1.06"], "charges_e": ["Cu +0.25", "Si +0.08"], "dipole_D": 4.49, "symmetry_number": 1}}, "the_parted_bond_in_the_product": "Cu–Cl 3.55 Å, order 0.03", "reaction_enthalpy_at_298_K_kJ_mol": {"ωB97M-V": -246.3, "PW6B95-D3(BJ)": -263.1, "PBE0-D3(BJ)": -273.1, "r²SCAN-D4": -288.7, "CCSD(T)": -246.3, "range": "42.4 kJ/mol, 16% of their mean size", "signs": "agree"}, "of_which_zero_point_kJ_mol": 16.3, "reaction_entropy_at_298_K_J_mol_K": -137.2, "ωB97M-V_reaction_free_energy_at_1_bar_kJ_mol": {"100 °C": -194.9, "200 °C": -181.0, "300 °C": -167.1, "400 °C": -153.3}, "paths": [{"whole_spin": "singlet", "tries": 64, "path": "The lowest found. A lower one may exist.", "stages": [{"no_barrier": "On the potential the free reactants can fall together into the product with no barrier. ωB97X-D3(BJ) single points at 25 places on that approach, from +0 to -285 kJ/mol over those molecules in their lowest spins, show none over 4 kJ/mol, though one between two of them wouldn't show, and that functional and basis tend to bind more than ωB97M-V does."}], "lowest_complexes_found": [{"what": "the reactants' complex", "enthalpy_over_the_free_reactants_at_298_K_kJ_mol": {"ωB97M-V": -179.5, "PW6B95-D3(BJ)": -186.1, "PBE0-D3(BJ)": -197.7, "r²SCAN-D4": -241.1, "range": "61.6 kJ/mol, 31% of their mean size", "signs": "agree"}, "entropy_at_298_K_J_mol_K": -137.6, "parting": ["Cu–Cl 2.10 Å, order 0.98"], "forming": ["Cu–Si 2.17 Å, order 1.07", "Si–Cl 4.27 Å, order 0.07"], "charge_on_the_first_reactants_atoms_e": -0.19}]}], "rates": {"no_saddle": "The methods enter only by the reaction's free energy, so their agreement says nothing of the rate's error.", "°C": [100, 200, 300, 400], "log10_rate_constant_cm3_per_molecule_and_s": {"hard spheres": [-9.3, -9.3, -9.2, -9.2]}, "ωB97M-V_log10_chance_per_collision": [0.0, 0.0, 0.0, 0.0], "ωB97M-V_limited_at_300_°C_by": "the reactants' meeting, so this is only a ceiling, and the need to line up can make the real rate far lower"}, "doubts": ["A single product has to lose its energy in collisions, so at a reactor's low pressure the rate can be far lower, or the product may fall apart in another way."], "run_times": ["search over shapes, conformers and spins, with the learned potential OrbMol-v2, 3 runs (2 to 5 atoms): 8 to 21 s each on 4 vCPUs (AMD EPYC, Intel Xeon).", "ωB97X-D3(BJ) relaxations and vibrations, and single points in four functionals, in PySCF, 2 runs (2 to 5 atoms): 22 to 336 s each on 16 vCPUs (AMD EPYC, Intel Xeon).", "ωB97X-D3(BJ) relaxations and vibrations, and single points in four functionals, in PySCF (3 atoms): 13 s on 4 vCPUs (AMD EPYC).", "search for a reaction's path, with the learned potential OrbMol-v2 (5 atoms): 135 s on 16 vCPUs (AMD EPYC).", "ωB97X-D3(BJ) single points along a path, in PySCF (5 atoms): 164 s on 4 vCPUs (AMD EPYC).", "ωB97X-D3(BJ) relaxation of a complex, its vibrations, and single points in four functionals, in PySCF (5 atoms): 152 s on 4 vCPUs (AMD EPYC).", "CCSD(T) in a triple-zeta basis, and MP2 in that and a quadruple-zeta one, in PySCF, 2 runs (2 to 3 atoms): 7 to 59 s each on 4 vCPUs (AMD EPYC).", "CCSD(T) in a triple-zeta basis, and MP2 in that and a quadruple-zeta one, in PySCF (5 atoms): 140 s on 8 vCPUs (AMD EPYC)."]}